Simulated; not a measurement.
{"formula": "SrZrSi3O9", "space_group": "P-6c2", "property": "elastic stiffness", "method": {"name": "r²SCAN, from the stresses under strains of about 1% with the atoms relaxed, at 0 K", "program": "dft", "known_error": "In our tests of r²SCAN on semiconductors and insulators without moments, the bulk modulus was typically 6% from the measured one (167 crystals), and the shear modulus 4%, mostly too high (57)."}, "notes": ["The constants are the independent ones, in Voigt's notation, with x along a and y in the plane of a and b.", "The first three moduli are a polycrystal's, as Hill's means of Reuss's and Voigt's bounds, and they give the sound speeds and the Debye temperature. The hydrostatic bulk modulus is a single crystal's, in the limit of zero pressure. The minimum conductivity is Cahill's estimate of what vibrations alone would carry in the same solid fully disordered, at high temperature, and isn't the crystal's.", "An elastically stable crystal can still have unstable vibrations.", "The remaining notes are on the crystal's structure and ground state.", "The gap in r²SCAN is typically 20 to 30% too narrow, by our tests."], "structure": {"cell": {"a": 6.632, "c": 10.071}, "sites": [["Sr", "2a", 0, 0, 0], ["Zr", "2c", "1/3", "2/3", 0], ["Si", "6k", 0.4323, 0.0531, 0.25], ["O", "6k", 0.4202, 0.2929, 0.25], ["O", "12l", 0.0866, 0.3917, 0.1162]], "relaxed_in": "r²SCAN", "starting_structure": "a guess, made by putting other elements into a known structure and scaling its cell"}, "values": {"bulk_modulus_GPa": 111, "shear_modulus_GPa": 51.5, "young_modulus_GPa": 134, "poisson_ratio": 0.3, "elastically_stable": true, "elastic_constants_GPa": {"C11": 170, "C12": 66.1, "C13": 83.2, "C33": 206, "C44": 50.8}, "density_g_per_cm3": 3.52, "hydrostatic_bulk_modulus_GPa": 110, "bulk_modulus_bounds_GPa": [110, 112], "shear_modulus_bounds_GPa": [51.4, 51.6], "universal_anisotropy_index": 0.03, "bulk_over_shear_modulus": 2.16, "young_moduli_along_x_y_z_GPa": [129, 129, 147], "linear_compressibilities_along_x_y_z_per_TPa": [3.53, 3.53, 2.01], "longitudinal_sound_speed_km_per_s": 7.15, "transverse_sound_speed_km_per_s": 3.82, "mean_sound_speed_km_per_s": 4.27, "debye_temperature_K": 531, "minimum_lattice_thermal_conductivity_W_per_m_K": 1.4}, "ground_state": {"method": "r²SCAN", "program": "dft", "energy_above_hull_meV_per_atom": 10, "magnetic_order": "none"}, "run_times": {"this_property": ["r²SCAN relaxation in a fixed cell for the elastic constants, 5 runs (28 atoms, 75 k-points): from 12 s (2 steps) to 51 s (5 steps) on 16 vCPUs, summing to 2.7 min."]}}